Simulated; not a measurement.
{"material": "Im-3m Nb(110) on P2₁/c LaTaO₄(100)", "family": "metals on semiconductors and insulators", "design": {"substrate": "LaTaO4", "film": "Nb", "fit": 1}, "method": "One abrupt interface between two stoichiometric slabs in vacuum, at 0 K, with the film strained to the substrate. Indices are on the axes of each space group's standard setting. Each crystal was relaxed beforehand in r²SCAN+rVV10 in VASP. The learned potential PET-MAD ranked its faces and endings, and with D3 chose the arrangement, and but for magnetic metals and some other magnets set the film's thinning and inner displacements and each slab's far face, which DFT holds as they are. r²SCAN+rVV10 in our DFT code (PAW, 480 eV, dipole correction) relaxed up to 6 Å on each side of the interface, and the same atoms of each slab alone, for up to three pairs of endings. The values are those of the pair with the highest work of separation less the cost of its two cuts, which is the potential's less what the bare slabs gain in DFT. Band edges are those of the unstrained bulk crystals in HSE06, plus any spin–orbit shift from r²SCAN in VASP, lined up by the atoms' potentials in each slab's middle, and followed to the interface along any field there.", "check_against_measurements": {"summary": "The barriers were compared with published measurements on 249 pairs, whatever face was measured and with a pair's two barriers related by its measured gap, and were 0.45 eV off for electrons and 0.53 for holes (root mean square), with the largest misses on wide gaps. Their differences between two substrates under one metal beat predicting none, though for electrons only narrowly without the gaps of over 5 eV, but those between two metals on one substrate didn't: they were 0.44 eV off against 0.38, though 70% of those measured at 0.2 eV or more had the right sign. The works were compared with those of 62 pairs, mostly from liquid drops on ceramics or glass and then raised by 28% (the median by which the solid metals' calculated surface energies exceed their liquids' measured surface tensions), and were 0.76 J/m² too high on average, most of all on nitrides, SiC and diamond, and their differences were worse than predicting none (1.04 against 0.54 J/m²). The dipole is unchecked. Where two metals' barriers were calculated to differ by 0.65 eV or more, the measured difference was typically a third of that, so a ranking of metals is the calculation's, and may not hold in real contacts. The 25 electron barriers that were calculated at 0.6 eV or less, with 1.5 eV or more for holes, were 0.5 eV too low on average. About a fifth of the library was added after this comparison: most of its magnets, ordered alloys and semimetals, every crystal of over 24 atoms, and those with Pr, Nd or a noble gas. Eleven electron barriers with those metals, seven of them Cr's, were then 0.77 eV off, or 0.43 without Cr on BN, which was 2.2 eV too low. Three more were stopped unfinished.", "properties": {"electron barrier": {"bar": "missed, with an error in a change of substrate of 0.63 eV, against a bar of 0.40 and 1.31 for predicting no change", "least_change_taken_as_resolved": "0.65 eV"}, "hole barrier": {"bar": "missed, with an error in a change of substrate of 0.80 eV, against a bar of 0.40 and 1.71 for predicting no change", "least_change_taken_as_resolved": "0.8 eV"}}, "failed": {"a barrier's change between two metals on one substrate": "an error of 0.44 eV, against a bar of 0.40 and 0.38 for predicting no change", "work of separation": "an error in a change of 1.04 J/m², against a bar of 0.45 and 0.54 for predicting no change"}}, "known_limit": "Against measurements of liquid metals on crystals with a gap, this method's works of separation did worse than predicting no change. They are those of ideal, clean faces, and can be many times the measured ones, above all on diamond, SiC and nitrides.", "warnings": ["Nothing tests how far the two crystals would react in time, or whether this interface could be grown. Other faces, endings or oxygen contents can give very different values."], "caution": "Some of these results are doubtful; see the notes after them.", "substrate": {"formula": "LaTaO4", "space_group": "P2_1/c", "lattice_lengths_A": [7.617, 5.561, 7.799], "face": "(100)", "cells_in_the_ending": 1, "outer_planes_before_relaxing": "La₂O₂, O₂ at 0.3 Å, Ta₂O₂ at 1.6 Å, O₂ at 2.5 Å", "on_the_relaxed_bare_face": "each element's outermost atom lies at a depth of 0.0 Å for O, 0.6 Å for La and 1.4 Å for Ta", "hse06_gap_eV": 5.0, "r2scan_rvv10_gap_without_spin_orbit_coupling_eV": 3.98, "spin_orbit_coupling_included": true, "bare_ionisation_energy_eV": 7.07, "bare_electron_affinity_eV": 2.08}, "film": {"formula": "Nb", "space_group": "Im-3m", "lattice_lengths_A": [3.294, 3.294, 3.294], "face": "(110)", "cells_in_the_ending": 1, "outer_planes_before_relaxing": "Nb, Nb at 2.3 Å", "note": "The lattice lengths are the unstrained crystal's, and the bare levels the strained film's.", "bare_work_function_eV": 4.8}, "fit": "6 cells of Nb(110) on 1 of LaTaO₄(100), with [1-1-1] along [010], in 43.4 Å² and 102 atoms; the film is strained by −2.5% and −3.4% in the plane and +4.8% along its normal", "values": {"electron_barrier_eV": 0.28, "hole_barrier_eV": 4.72, "work_of_separation_J_per_m2": 1.51, "shortest_distance_across_A": 2.11, "interface_dipole_eV": 2.44}, "standard_errors": {"electron_barrier_eV": 0.2, "hole_barrier_eV": 0.2, "interface_dipole_eV": 0.2}, "definitions": {"electron_barrier_eV": "The substrate's conduction edge less the Fermi level.", "hole_barrier_eV": "The Fermi level less the substrate's valence edge.", "work_of_separation_J_per_m2": "The energy to part the interface into two relaxed slabs, with the film still strained.", "shortest_distance_across_A": "The shortest distance between an atom of the substrate and one of the film.", "interface_dipole_eV": "How far joining raises the film's levels against the substrate's, from where a common vacuum level puts them.", "standard_errors": "Rough allowances for tied endings, a field in a slab, charge in r²SCAN's bands or a semimetal's gap on the k-mesh. They aren't statistical, and leave out the method's own error."}, "search": ["the learned potential PET-MAD, with D3's dispersion, relaxed 32 placings, and has a work of separation of 1.70 J/m² for this one", "LaTaO₄ ends, before relaxing and in one cell of its face, in La₂O₂, O₂ at 0.3 Å, Ta₂O₂ at 1.6 Å, O₂ at 2.5 Å"], "other_endings": [], "bonding": "shortest distance across 2.11 Å (Nb–O, the film's atom first); contacts within 1.17 times their covalent radii and 0.7 Å of both atoms' shortest: Nb–O 9.2 per nm² at 2.11–2.22 Å, Nb–La 2.3 per nm² at 2.93 Å", "structure": {"cell_A": [[5.561, 0.0, 0.0], [0.0, 7.799, 0.0], [0.0, 0.0, 46.08]], "symbols": "O O La La O O Ta Ta O O O O O O O O Ta Ta O O La La O O O O La La O O Ta Ta O O O O O O O O Ta Ta O O La La O O O O La La O O Ta Ta O O O O O O O O Ta Ta O O La La O O Nb Nb Nb Nb Nb Nb Nb Nb Nb Nb Nb Nb Nb Nb Nb Nb Nb Nb Nb Nb Nb Nb Nb Nb Nb Nb Nb Nb Nb Nb", "substrate_atoms": 72, "positions_from_the_learned_potential_A": [[0.04, 1.83, 6.85], [2.74, 5.72, 6.85], [4.11, 3.58, 7.46], [4.24, 7.48, 7.47], [2.84, 1.55, 7.17], [5.5, 5.45, 7.17], [1.31, 1.71, 8.28], [1.47, 5.61, 8.28], [0.97, 7.57, 8.37], [1.81, 3.67, 8.37], [3.23, 6.16, 9.3], [5.11, 2.25, 9.3], [2.34, 1.47, 10.01], [0.44, 5.38, 10.01], [4.64, 0.03, 10.9], [3.71, 3.93, 10.9], [4.27, 5.82, 10.92], [4.07, 1.92, 10.92], [2.84, 6.1, 12.18], [5.51, 2.2, 12.18], [1.51, 4.0, 12.23], [1.27, 0.1, 12.23], [5.47, 5.78, 12.52], [2.87, 1.88, 12.52], [0.09, 0.25, 14.27], [2.69, 4.15, 14.27], [4.05, 2.03, 14.57], [4.29, 5.93, 14.57], [2.73, 7.74, 14.61], [0.06, 3.84, 14.61], [1.3, 0.18, 15.88], [1.48, 4.08, 15.88], [0.92, 6.01, 15.88], [1.86, 2.11, 15.88], [3.25, 4.61, 16.73], [5.09, 0.71, 16.73], [2.31, 7.71, 17.53], [0.47, 3.81, 17.53], [4.64, 6.32, 18.38], [3.7, 2.42, 18.38], [4.26, 4.35, 18.38], [4.08, 0.45, 18.38], [2.84, 4.59, 19.65], [5.51, 0.69, 19.65], [1.51, 2.49, 19.7], [1.27, 6.39, 19.7], [5.47, 4.27, 19.99], [2.87, 0.37, 19.99], [0.09, 6.54, 21.74], [2.69, 2.64, 21.74], [4.05, 0.52, 22.03], [4.29, 4.42, 22.03], [2.73, 6.23, 22.08], [0.06, 2.33, 22.08], [1.3, 6.43, 23.32], [1.48, 2.58, 23.31], [0.98, 4.49, 23.27], [1.78, 0.59, 23.46], [3.2, 3.01, 24.29], [5.15, 6.73, 24.34], [2.29, 6.16, 25.02], [0.41, 2.44, 24.96], [4.46, 4.61, 26.12], [3.85, 0.72, 25.72], [4.22, 2.64, 25.93], [4.03, 6.53, 25.94], [2.76, 2.64, 27.22], [5.42, 6.83, 27.28], [1.4, 0.69, 26.44], [1.26, 4.63, 27.16], [5.49, 2.36, 27.46], [2.73, 6.68, 27.47], [0.41, 2.04, 39.23], [5.04, 3.34, 36.91], [0.41, 2.03, 34.47], [5.01, 3.29, 32.08], [0.32, 2.01, 29.49], [1.33, 4.64, 39.23], [0.41, 5.94, 36.91], [1.34, 4.63, 34.47], [0.43, 5.99, 32.1], [1.32, 4.63, 30.07], [2.26, 7.24, 39.23], [1.34, 0.74, 36.91], [2.26, 7.23, 34.47], [1.34, 0.73, 31.97], [2.37, 7.24, 29.48], [3.19, 2.04, 39.23], [2.26, 3.34, 36.91], [3.19, 2.03, 34.47], [2.24, 3.27, 32.1], [3.03, 2.15, 29.34], [4.11, 4.64, 39.23], [3.19, 5.94, 36.91], [4.12, 4.63, 34.47], [3.23, 5.98, 32.07], [4.12, 4.64, 29.91], [5.04, 7.24, 39.23], [4.12, 0.74, 36.91], [5.04, 7.23, 34.47], [4.12, 0.74, 31.92], [5.2, 7.15, 29.38]], "relaxed_positions_A": [[0.04, 1.83, 6.85], [2.74, 5.72, 6.85], [4.11, 3.58, 7.46], [4.24, 7.48, 7.47], [2.84, 1.55, 7.17], [5.5, 5.45, 7.17], [1.31, 1.71, 8.28], [1.47, 5.61, 8.28], [0.97, 7.57, 8.37], [1.81, 3.67, 8.37], [3.23, 6.16, 9.3], [5.11, 2.25, 9.3], [2.34, 1.47, 10.01], [0.44, 5.38, 10.01], [4.64, 0.03, 10.9], [3.71, 3.93, 10.9], [4.27, 5.82, 10.92], [4.07, 1.92, 10.92], [2.84, 6.1, 12.18], [5.51, 2.2, 12.18], [1.51, 4.0, 12.23], [1.27, 0.1, 12.23], [5.47, 5.78, 12.52], [2.87, 1.88, 12.52], [0.09, 0.25, 14.27], [2.69, 4.15, 14.27], [4.05, 2.03, 14.57], [4.29, 5.93, 14.57], [2.73, 7.74, 14.61], [0.06, 3.84, 14.61], [1.3, 0.18, 15.88], [1.48, 4.08, 15.88], [0.92, 6.01, 15.88], [1.86, 2.11, 15.88], [3.25, 4.61, 16.73], [5.09, 0.71, 16.73], [2.31, 7.71, 17.53], [0.47, 3.81, 17.53], [4.64, 6.32, 18.38], [3.7, 2.42, 18.38], [4.26, 4.35, 18.38], [4.08, 0.45, 18.38], [2.84, 4.59, 19.65], [5.51, 0.69, 19.65], [1.51, 2.49, 19.7], [1.27, 6.39, 19.7], [5.47, 4.27, 19.99], [2.87, 0.37, 19.99], [0.09, 6.54, 21.74], [2.69, 2.64, 21.74], [4.05, 0.52, 22.03], [4.29, 4.42, 22.03], [2.73, 6.23, 22.08], [0.06, 2.33, 22.08], [1.3, 6.43, 23.35], [1.49, 2.59, 23.33], [0.97, 4.49, 23.27], [1.79, 0.59, 23.45], [3.2, 3.02, 24.3], [5.13, 6.72, 24.32], [2.27, 6.18, 25.03], [0.41, 2.45, 24.95], [4.42, 4.62, 26.16], [3.84, 0.73, 25.7], [4.22, 2.65, 25.96], [4.04, 6.55, 25.97], [2.78, 2.62, 27.26], [5.43, 6.84, 27.28], [1.42, 0.7, 26.41], [1.29, 4.64, 27.14], [5.53, 2.37, 27.43], [2.72, 6.71, 27.47], [0.39, 2.04, 39.24], [5.03, 3.34, 36.92], [0.4, 2.04, 34.48], [4.95, 3.27, 32.08], [0.31, 2.01, 29.48], [1.32, 4.64, 39.24], [0.39, 5.94, 36.92], [1.32, 4.64, 34.48], [0.45, 6.02, 32.1], [1.31, 4.62, 30.07], [2.24, 7.24, 39.24], [1.32, 0.74, 36.92], [2.25, 7.24, 34.48], [1.32, 0.73, 31.98], [2.36, 7.25, 29.49], [3.17, 2.04, 39.24], [2.25, 3.34, 36.92], [3.18, 2.04, 34.48], [2.19, 3.25, 32.11], [3.06, 2.12, 29.4], [4.1, 4.64, 39.24], [3.17, 5.94, 36.92], [4.1, 4.64, 34.48], [3.26, 5.99, 32.07], [4.11, 4.63, 29.92], [5.02, 7.24, 39.24], [4.1, 0.74, 36.92], [5.03, 7.24, 34.48], [4.11, 0.74, 31.96], [5.16, 7.16, 29.41]], "largest_force_eV_per_A": 0.04}, "notes_on_the_results": {"warnings": ["The Fermi level has reached r²SCAN's own conduction band, whose carriers hold it back, so the barriers are less sure. The edges are read just behind the relaxed atoms."]}, "run_times": ["structure search with the learned potential PET-MAD and D3 (102 atoms): 172 s on 16 vCPUs (AMD EPYC).", "r²SCAN+rVV10 potentials and edges of a bulk crystal in our DFT code (24 atoms): 8 s on 16 vCPUs (AMD EPYC).", "HSE06 band edges of a bulk crystal in our DFT code (24 atoms): 14 s on 60 vCPUs (AMD EPYC).", "r²SCAN+rVV10 relaxation of a slab in our DFT code, 3 runs (30 to 102 atoms): 26 to 256 s each on 16 vCPUs (AMD EPYC, Intel Xeon).", "r²SCAN+rVV10 single point of a slab in our DFT code, 3 runs (30 to 102 atoms): 41 to 228 s each on 16 vCPUs (AMD EPYC, Intel Xeon)."]}